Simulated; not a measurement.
{"formula": "LiLu(CN2)2", "space_group": "Pbcn", "property": "band gap", "method": {"name": "HSE06, without phonons or spin–orbit coupling, but for the values that name the coupling", "program": "our DFT code", "known_error": "In our tests on crystals other than halides to which it gave 4 to 6 eV, HSE06 missed 14 measured band gaps by 0.4 eV on average, nearly always too narrow, and 28 edges of absorption by as much, either way."}, "notes": ["HSE06's band edges were sought on its k-mesh, at points where the ground state's bands lie at or near their edges, and where its own levels pointed to a narrower gap. So a place that symmetry doesn't fix is usually taken from those bands, and is only rough.", "Coordinates of k are in the reciprocal axes of the conventional cell."], "structure": {"cell": {"a": 9.75, "b": 6.888, "c": 5.961}, "sites": [["Li", "4c", 0, 0.1054, 0.25], ["Lu", "4c", 0, 0.6368, 0.25], ["C", "8d", 0.2481, 0.1146, 0.5809], ["N", "8d", 0.1239, 0.1228, 0.5893], ["N", "8d", 0.1255, 0.3947, 0.0721]], "relaxed_in": "r²SCAN", "starting_structure": "a guess, made by putting other elements into another crystal's structure, and relaxing or resizing it with learned potentials"}, "values": {"band_gap_eV": 4.91, "gap_type": "indirect", "valence_top_at": "Γ", "conduction_bottom_at": "near k = (0, 0, 0.4)", "least_direct_gap_eV": 4.95, "least_direct_gap_at": "Γ", "band_gap_with_spin_orbit_eV": 4.89}, "ground_state": {"method": "r²SCAN", "program": "our DFT code", "energy_above_hull_meV_per_atom": 0, "band_gap_eV": 4.01, "magnetic_order": "none"}, "notes_on_the_results": {"notes": ["The gap with spin–orbit coupling is HSE06's, less the 0.02 eV that the coupling takes from the gap in r²SCAN on this structure.", "The remaining notes are on the crystal's structure and ground state.", "An estimate puts this formula's other structure higher. It rests on a stored DFT result in VASP's r²SCAN, shifted by a fit to the scale of our DFT code's r²SCAN. Only the shift depends on a structure that a learned potential relaxed."]}, "run_times": {"this_property": ["Our DFT code, HSE06 single point with band energies (32 atoms, 18 k-points, bands at 6 k-points): 30 s on 16 vCPUs (Intel Xeon).", "Our DFT code, r²SCAN+SOC single point with band energies (32 atoms, 24 k-points, with a search for the band edges over many further k-points): 35 s on 16 vCPUs (Intel Xeon).", "Together these used 17 vCPU-minutes.", "Of these, the runs added for a study of the band edges with spin–orbit coupling (methods run: r²SCAN+SOC) used 9.3 vCPU-minutes.", "A calculation may also rest on runs that weren't added for it."]}}